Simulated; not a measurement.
{"series": "Diffusion of the host's own atoms along interfaces of Ru (hcp)", "what_changes": "the liner or cap", "about": "These values are gathered from the members' own records, and the series may have further members that aren't given here. A pair of members is compared in the methods that have both. The methods disagree on it if two put it in opposite orders, each by more than any stated margin, and it's otherwise too close to tell if one is within that margin. Signs are counted likewise. A percentage is null where the mean size is within the margin. Agreement between methods doesn't show that they're right.", "quantities": [{"quantity": "activation energy in the easiest direction, in eV", "methods_and_checks": [{"for": ["coincidence interface of Ru(0001) with Al-terminated α-Al2O3(0001)", "coincidence interface of Ru(0001) with N-terminated TiN(111)", "coincidence interface of Ru(0001) with N-terminated WC-type TaN(0001)", "coincidence interface of Ru(0001) with N-terminated wurtzite AlN(000-1)", "coincidence interface of Ru(0001) with O-terminated α-quartz SiO2(0001)", "coincidence interface of Ru(0001) with Si-terminated 3C-SiC(111)", "coincidence interface of Ru(0001) with Ta-terminated WC-type TaN(0001)", "coincidence interface of Ru(0001) with Ti(0001)", "coincidence interface of Ru(0001) with Ti-terminated TiN(111)", "coincidence interface of Ru(0001) with TiN(001)", "coincidence interface of Ru(0001) with bcc Ta(110)", "coincidence interface of Ru(0001) with β-Si3N4(0001)"], "about": "r²SCAN forms and saddles in the DFT code, from a learned potential's search, with the other methods as single points on those structures, scaled to their own lattices. They're at 0 K, with one defect in a small periodic cell. Each activation energy counts from the lowest state in its own cell, so an interface that binds the mover can have a higher one than the crystal and still carry more. H, B, C, N and O were made to travel only as interstitials. Guests weren't tried inside the liner or cap. This sort missed its lab check, of activation energies along wires' interfaces. Differences between liners or caps were off by 0.39 eV, or 128% of their measured size. Real liners and caps are often amorphous, and ours are crystals."}, {"for": ["coincidence interface of Ru(0001) with hcp Co(0001)"], "about": "Each activation energy counts from the lowest state in its own cell, so an interface that binds the mover can have a higher one than the crystal and still carry more. H, B, C, N and O were made to travel only as interstitials. Guests weren't tried inside the liner or cap. This sort missed its lab check, of activation energies along wires' interfaces. Differences between liners or caps were off by 0.39 eV, or 128% of their measured size. Real liners and caps are often amorphous, and ours are crystals."}, {"for": ["coincidence interface of Ru(0001) with two sheets of graphene"], "about": "r²SCAN+rVV10 forms and saddles in the DFT code, from a learned potential's search, with the other methods as single points on those structures, scaled to their own lattices. They're at 0 K, with one defect in a small periodic cell. Each activation energy counts from the lowest state in its own cell, so an interface that binds the mover can have a higher one than the crystal and still carry more. H, B, C, N and O were made to travel only as interstitials. Guests weren't tried inside the liner or cap. This sort missed its lab check, of activation energies along wires' interfaces. Differences between liners or caps were off by 0.39 eV, or 128% of their measured size. Real liners and caps are often amorphous, and ours are crystals."}], "members": [{"member": "coincidence interface of Ru(0001) with Al-terminated α-Al2O3(0001)", "note": "For the Ru vacancy, at the interface: the final single point at its highest point along [2-1-10] is magnetic, which lowers it by 0.07 eV in r²SCAN, and it wasn't relaxed in that state. ", "r²SCAN": 3.57, "PBEsol": 3.71, "RPBE": 3.24}, {"member": "coincidence interface of Ru(0001) with N-terminated TiN(111)", "r²SCAN": 2.91, "PBEsol": 3.53, "RPBE": 2.66}, {"member": "coincidence interface of Ru(0001) with N-terminated WC-type TaN(0001)", "r²SCAN": 2.4, "PBEsol": 2.78, "RPBE": 2.2}, {"member": "coincidence interface of Ru(0001) with N-terminated wurtzite AlN(000-1)", "note": "For the Ru vacancy, at the interface: at its highest point in either direction the two sides have sheared by 0.4 Å, which one defect couldn't do to a wide interface, so that barrier may depend on the cell's width.", "r²SCAN": 2.91, "PBEsol": 3.17, "RPBE": 2.7}, {"member": "coincidence interface of Ru(0001) with O-terminated α-quartz SiO2(0001)", "note": "For the Ru vacancy, at the interface: at its highest point in either direction the two sides have sheared by 0.5 Å, which one defect couldn't do to a wide interface, so that barrier may depend on the cell's width. For the Ru interstitial, at the interface: the host can rebuild around it into a structure that is 0.06 eV lower in r²SCAN, at the relaxations' settings. That was set aside, so its forms here are only metastable, and a route through rebuilt ones might have a lower top.", "r²SCAN": 2.69, "PBEsol": 2.94, "RPBE": 2.59}, {"member": "coincidence interface of Ru(0001) with Si-terminated 3C-SiC(111)", "r²SCAN": 3.58, "PBEsol": 3.71, "RPBE": 3.38}, {"member": "coincidence interface of Ru(0001) with Ta-terminated WC-type TaN(0001)", "r²SCAN": 3.72, "PBEsol": 4.03, "RPBE": 3.49}, {"member": "coincidence interface of Ru(0001) with Ti(0001)", "note": "For the Ru vacancy, at the interface: at its highest point in either direction the two sides have sheared by 0.5 Å, which one defect couldn't do to a wide interface, so that barrier may depend on the cell's width. For the Ru vacancy, at the interface: the host can rebuild around it into a structure that is 1.64 eV lower in r²SCAN, at the relaxations' settings. That was set aside, so its forms here are only metastable, and a route through rebuilt ones might have a lower top. For the Ru interstitial, at the interface: the host can rebuild around it into a structure that is 0.30 eV lower in r²SCAN, at the relaxations' settings. That was set aside, so its forms here are only metastable, and a route through rebuilt ones might have a lower top.", "r²SCAN": 0.9, "PBEsol": 0.76, "RPBE": 0.94}, {"member": "coincidence interface of Ru(0001) with Ti-terminated TiN(111)", "r²SCAN": 3.94, "PBEsol": 4.21, "RPBE": 3.7}, {"member": "coincidence interface of Ru(0001) with TiN(001)", "r²SCAN": 2.48, "PBEsol": 2.64, "RPBE": 2.34}, {"member": "coincidence interface of Ru(0001) with bcc Ta(110)", "note": "For the Ru vacancy, at the interface: the host can rebuild around it into a structure that is 0.76 eV lower in r²SCAN, at the relaxations' settings. That was set aside, so its forms here are only metastable, and a route through rebuilt ones might have a lower top. For the Ru interstitial, at the interface: in this narrow cell it can travel through its periodic image, by a closed row of displaced atoms or by leaving a part of itself behind, which is no lone defect's route. Such forms, and the hops whose proposed paths do so, were set aside. ", "r²SCAN": 3.54, "PBEsol": 3.74, "RPBE": 3.29}, {"member": "coincidence interface of Ru(0001) with hcp Co(0001)"}, {"member": "coincidence interface of Ru(0001) with two sheets of graphene", "note": "For the Ru vacancy, at the interface: in RPBE+D4, the program warns that its dispersion energy in the cell without the defect may not compare with other structures'. For the Ru vacancy, at the interface: in RPBE+D4, the program warns that its dispersion energy at its lowest form may not compare with other structures'. For the Ru vacancy, at the interface: in RPBE+D4, the point that the search took for its top along [2-1-10] lies under its lowest form or another point of that route, so no barrier is given, nor any value that this route might decide. For the Ru vacancy, at the interface: in RPBE+D4, the program warns that its dispersion energy at its highest point along [2-1-10] may not compare with other structures'. For the Ru vacancy, at the interface: the final single point at its highest point along [2-1-10] is magnetic, which lowers it by 0.05 eV in r²SCAN+rVV10, and it wasn't relaxed in that state. For the Ru interstitial, at the interface: in RPBE+D4, the program warns that its dispersion energy in the cell without the defect may not compare with other structures'. For the Ru interstitial, at the interface: in RPBE+D4, the program warns that its dispersion energy at its lowest form may not compare with other structures'.", "r²SCAN+rVV10": 3.16, "rev-vdW-DF2": 3.06}, {"member": "coincidence interface of Ru(0001) with β-Si3N4(0001)", "r²SCAN": 2.99, "PBEsol": 3.35, "RPBE": 2.78}]}, {"quantity": "activation energy in the easiest direction less the perfect crystal's, in eV", "methods_and_checks": [{"for": ["coincidence interface of Ru(0001) with Al-terminated α-Al2O3(0001)", "coincidence interface of Ru(0001) with N-terminated TiN(111)", "coincidence interface of Ru(0001) with N-terminated WC-type TaN(0001)", "coincidence interface of Ru(0001) with N-terminated wurtzite AlN(000-1)", "coincidence interface of Ru(0001) with O-terminated α-quartz SiO2(0001)", "coincidence interface of Ru(0001) with Si-terminated 3C-SiC(111)", "coincidence interface of Ru(0001) with Ta-terminated WC-type TaN(0001)", "coincidence interface of Ru(0001) with Ti(0001)", "coincidence interface of Ru(0001) with Ti-terminated TiN(111)", "coincidence interface of Ru(0001) with TiN(001)", "coincidence interface of Ru(0001) with bcc Ta(110)", "coincidence interface of Ru(0001) with β-Si3N4(0001)"], "about": "r²SCAN forms and saddles in the DFT code, from a learned potential's search, with the other methods as single points on those structures, scaled to their own lattices. They're at 0 K, with one defect in a small periodic cell. Each activation energy counts from the lowest state in its own cell, so an interface that binds the mover can have a higher one than the crystal and still carry more. H, B, C, N and O were made to travel only as interstitials. Guests weren't tried inside the liner or cap. This sort missed its lab check, of activation energies along wires' interfaces. Differences between liners or caps were off by 0.39 eV, or 128% of their measured size. Real liners and caps are often amorphous, and ours are crystals."}, {"for": ["coincidence interface of Ru(0001) with hcp Co(0001)"], "about": "Each activation energy counts from the lowest state in its own cell, so an interface that binds the mover can have a higher one than the crystal and still carry more. H, B, C, N and O were made to travel only as interstitials. Guests weren't tried inside the liner or cap. This sort missed its lab check, of activation energies along wires' interfaces. Differences between liners or caps were off by 0.39 eV, or 128% of their measured size. Real liners and caps are often amorphous, and ours are crystals."}, {"for": ["coincidence interface of Ru(0001) with two sheets of graphene"], "about": "r²SCAN+rVV10 forms and saddles in the DFT code, from a learned potential's search, with the other methods as single points on those structures, scaled to their own lattices. They're at 0 K, with one defect in a small periodic cell. Each activation energy counts from the lowest state in its own cell, so an interface that binds the mover can have a higher one than the crystal and still carry more. H, B, C, N and O were made to travel only as interstitials. Guests weren't tried inside the liner or cap. This sort missed its lab check, of activation energies along wires' interfaces. Differences between liners or caps were off by 0.39 eV, or 128% of their measured size. Real liners and caps are often amorphous, and ours are crystals."}], "members": [{"member": "coincidence interface of Ru(0001) with Al-terminated α-Al2O3(0001)", "note": "For the Ru vacancy, at the interface: the final single point at its highest point along [2-1-10] is magnetic, which lowers it by 0.07 eV in r²SCAN, and it wasn't relaxed in that state. ", "r²SCAN": -1.7, "PBEsol": -1.86, "RPBE": -1.67}, {"member": "coincidence interface of Ru(0001) with N-terminated TiN(111)", "r²SCAN": -2.36, "PBEsol": -2.04, "RPBE": -2.25}, {"member": "coincidence interface of Ru(0001) with N-terminated WC-type TaN(0001)", "r²SCAN": -2.86, "PBEsol": -2.78, "RPBE": -2.71}, {"member": "coincidence interface of Ru(0001) with N-terminated wurtzite AlN(000-1)", "note": "For the Ru vacancy, at the interface: at its highest point in either direction the two sides have sheared by 0.4 Å, which one defect couldn't do to a wide interface, so that barrier may depend on the cell's width.", "r²SCAN": -2.36, "PBEsol": -2.4, "RPBE": -2.21}, {"member": "coincidence interface of Ru(0001) with O-terminated α-quartz SiO2(0001)", "note": "For the Ru vacancy, at the interface: at its highest point in either direction the two sides have sheared by 0.5 Å, which one defect couldn't do to a wide interface, so that barrier may depend on the cell's width. For the Ru interstitial, at the interface: the host can rebuild around it into a structure that is 0.06 eV lower in r²SCAN, at the relaxations' settings. That was set aside, so its forms here are only metastable, and a route through rebuilt ones might have a lower top.", "r²SCAN": -2.58, "PBEsol": -2.63, "RPBE": -2.32}, {"member": "coincidence interface of Ru(0001) with Si-terminated 3C-SiC(111)", "r²SCAN": -1.69, "PBEsol": -1.85, "RPBE": -1.52}, {"member": "coincidence interface of Ru(0001) with Ta-terminated WC-type TaN(0001)", "r²SCAN": -1.55, "PBEsol": -1.54, "RPBE": -1.42}, {"member": "coincidence interface of Ru(0001) with Ti(0001)", "note": "For the Ru vacancy, at the interface: at its highest point in either direction the two sides have sheared by 0.5 Å, which one defect couldn't do to a wide interface, so that barrier may depend on the cell's width. For the Ru vacancy, at the interface: the host can rebuild around it into a structure that is 1.64 eV lower in r²SCAN, at the relaxations' settings. That was set aside, so its forms here are only metastable, and a route through rebuilt ones might have a lower top. For the Ru interstitial, at the interface: the host can rebuild around it into a structure that is 0.30 eV lower in r²SCAN, at the relaxations' settings. That was set aside, so its forms here are only metastable, and a route through rebuilt ones might have a lower top.", "r²SCAN": -4.37, "PBEsol": -4.8, "RPBE": -3.97}, {"member": "coincidence interface of Ru(0001) with Ti-terminated TiN(111)", "r²SCAN": -1.33, "PBEsol": -1.36, "RPBE": -1.2}, {"member": "coincidence interface of Ru(0001) with TiN(001)", "r²SCAN": -2.79, "PBEsol": -2.92, "RPBE": -2.57}, {"member": "coincidence interface of Ru(0001) with bcc Ta(110)", "note": "For the Ru vacancy, at the interface: the host can rebuild around it into a structure that is 0.76 eV lower in r²SCAN, at the relaxations' settings. That was set aside, so its forms here are only metastable, and a route through rebuilt ones might have a lower top. For the Ru interstitial, at the interface: in this narrow cell it can travel through its periodic image, by a closed row of displaced atoms or by leaving a part of itself behind, which is no lone defect's route. Such forms, and the hops whose proposed paths do so, were set aside. ", "r²SCAN": -1.73, "PBEsol": -1.83, "RPBE": -1.62}, {"member": "coincidence interface of Ru(0001) with hcp Co(0001)"}, {"member": "coincidence interface of Ru(0001) with two sheets of graphene", "note": "For the Ru vacancy, at the interface: in RPBE+D4, the program warns that its dispersion energy in the cell without the defect may not compare with other structures'. For the Ru vacancy, at the interface: in RPBE+D4, the program warns that its dispersion energy at its lowest form may not compare with other structures'. For the Ru vacancy, at the interface: in RPBE+D4, the point that the search took for its top along [2-1-10] lies under its lowest form or another point of that route, so no barrier is given, nor any value that this route might decide. For the Ru vacancy, at the interface: in RPBE+D4, the program warns that its dispersion energy at its highest point along [2-1-10] may not compare with other structures'. For the Ru vacancy, at the interface: the final single point at its highest point along [2-1-10] is magnetic, which lowers it by 0.05 eV in r²SCAN+rVV10, and it wasn't relaxed in that state. For the Ru interstitial, at the interface: in RPBE+D4, the program warns that its dispersion energy in the cell without the defect may not compare with other structures'. For the Ru interstitial, at the interface: in RPBE+D4, the program warns that its dispersion energy at its lowest form may not compare with other structures'.", "r²SCAN+rVV10": -2.35, "rev-vdW-DF2": -2.2}, {"member": "coincidence interface of Ru(0001) with β-Si3N4(0001)", "r²SCAN": -2.28, "PBEsol": -2.22, "RPBE": -2.13}]}]}